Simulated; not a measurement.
{"formula": "Mg3Ir2Al", "space_group": "Fd-3m", "property": "plasma frequency and Fermi velocity", "method": {"name": "r²SCAN", "program": "The DFT code and BoltzTraP2 26.3.1", "known_error": "In our tests on 28 metals, its plasma frequencies missed the measured ones by 13% in the median and were mostly too high, most of all in the magnets Fe and FeSn, at 1.7 and 2.6 times the measured."}, "notes": ["BoltzTraP2 interpolated the bands from 328 irreducible k-points. The sums over the Fermi surface are at 300 K, without spin–orbit coupling. The plasma frequency is Drude's, unscreened. All electrons are taken to have one mean free path λ, which isn't calculated. Correlations that make electrons heavier are left out."], "values": {"plasma_frequency_eV": 3.2, "rms_fermi_velocity_1e5_m_per_s": 4.85, "resistivity_times_mean_free_path_1e-16_ohm_m2": 24.6}, "structure": {"origin_choice": 2, "cell": {"a": 11.711}, "sites": [["Mg", "48f", 0.4239, 0.125, 0.125], ["Ir", "32e", 0.2127, 0.2127, 0.2127], ["Al", "16c", 0, 0, 0]], "relaxed_in": "r²SCAN", "starting_structure": "a guess, made by putting other elements into another crystal's structure, and relaxing or resizing it with learned potentials"}, "ground_state": {"method": "r²SCAN", "program": "dft", "energy_above_hull_meV_per_atom": 0, "magnetic_order": "none"}, "notes_on_the_results": {"notes": ["On their own k-mesh, these sums have 0.28 states per eV and atom at the Fermi level."]}, "run_times": {"this_property": ["r²SCAN single point with band energies, 9 runs (24 atoms, 5×5×5 k-mesh): from 5 s (bands at 16 k-points) to 86 s (bands at 320 k-points) on 16 vCPUs, summing to 4.4 min.", "BoltzTraP2, band interpolation and Boltzmann transport, 5 runs (24 atoms): from 3 s (6 bands, 16 irreducible k-points) to 6 s (8 bands, 328 irreducible k-points) on 4 vCPUs (Intel Xeon), summing to 19 s.", "Together these used 72 vCPU-minutes."]}}